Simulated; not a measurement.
{"formula": "Y12Cu5Al", "space_group": "Immm", "property": "plasma frequency and Fermi velocity", "method": {"name": "r²SCAN", "program": "The DFT code and BoltzTraP2 26.3.1", "known_error": "In our tests on 28 metals, its plasma frequencies missed the measured ones by 13% in the median and were mostly too high, most of all in the magnets Fe and FeSn, at 1.7 and 2.6 times the measured."}, "notes": ["BoltzTraP2 interpolated the bands from 4331 irreducible k-points. The sums over the Fermi surface are at 300 K, without spin–orbit coupling. The plasma frequency is Drude's, unscreened. All electrons are taken to have one mean free path λ, which isn't calculated. Correlations that make electrons heavier are left out."], "structure": {"cell": {"a": 9.465, "b": 9.73, "c": 10.048}, "sites": [["Y", "8l", 0, 0.1891, 0.2293], ["Y", "8m", 0.3025, 0, 0.3245], ["Y", "8n", 0.2832, 0.1796, 0], ["Cu", "2a", 0, 0, 0], ["Cu", "4g", 0, 0.3576, 0], ["Cu", "4j", 0.5, 0, 0.121], ["Al", "2c", 0.5, 0.5, 0]], "relaxed_in": "r²SCAN", "starting_structure": "a guess, made by putting other elements into a known structure and scaling its cell"}, "values": {"plasma_frequency_eV": 1.67, "rms_fermi_velocity_1e5_m_per_s": 1.88, "resistivity_times_mean_free_path_1e-16_ohm_m2": 35.9, "lowest_plasma_frequency_eV": 1.53, "highest_plasma_frequency_eV": 1.9, "resistivity_times_mean_free_path_along_best_axis_1e-16_ohm_m2": 27.6, "resistivity_times_mean_free_path_along_worst_axis_1e-16_ohm_m2": 42.8}, "ground_state": {"method": "r²SCAN", "program": "dft", "energy_above_hull_meV_per_atom": 13, "magnetic_order": "none"}, "notes_on_the_results": {"notes": ["The plasma frequency is 1.90 eV along c, 1.56 along a and 1.53 along b, with a root mean square of 1.67. On their own k-mesh, these sums have 0.78 states per eV and atom at the Fermi level.", "The resistivity times λ is 27.6 × 10⁻¹⁶ Ω m² along c, 41.6 along a and 42.8 along b, with a harmonic mean of 35.9."]}, "run_times": {"this_property": ["r²SCAN single point with band energies, 17 runs (18 atoms, 96 k-points): from 10 s (bands at 38 k-points) to 2.3 min (bands at 721 k-points) on 16 vCPUs, summing to 19 min.", "BoltzTraP2, band interpolation and Boltzmann transport, 5 runs (18 atoms): from 3 s (11 bands, 38 irreducible k-points) to 15 s (12 bands, 1,530 irreducible k-points) on 4 vCPUs (AMD EPYC), summing to 29 s.", "BoltzTraP2, band interpolation and Boltzmann transport (18 atoms, 12 bands, 4,331 irreducible k-points): 79 s on 32 vCPUs (AMD EPYC).", "Together these used 5.8 vCPU-hours."]}}